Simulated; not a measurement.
{"film": "amorphous In₂O₃", "defect": "one added O", "series": "Added O atoms in amorphous In₂O₃, from site to site", "method": "Plane-wave PAW DFT in our DFT code, at the one k-point (¼, ¼, ¼) and at the film's own fixed lattice. r²SCAN found the structures, with the middle of a smooth cutoff at 330 eV in the searches and then at 540 eV. HSE06, DD-PBE0 and HISS are single points at those structures, at 510 eV. DD-PBE0 has 1/ε∞ = 0.243 of exact exchange, by the film's calculated ε∞, and HISS is a double range-separated hybrid. An even number of electrons was relaxed without spin, and then tested for a lower magnetic state in r²SCAN, but in the hybrids only at a peroxide's saddles with a narrow gap. \"HSE06, relaxed\" is no single point, but has each structure converged again in HSE06. At each charge DFT relaxed starting structures about the site. Where a first round of those gave a form of the wanted sort, with an even number of electrons, a learned potential proposed more. The lowest form of that sort was taken, which needn't be the lowest in the cell. Where hops were searched, it then settled, step by step, into any lower minimum that it reaches with its charge kept, either over less than 0.2 eV or, if that minimum is no hop away, by a way no higher than its lowest hop. The film wasn't annealed about it. At −2 the added O is an oxide ion like the rest, and is taken to be the one that is left over when all O are matched to the perfect film's sites by the least movement. At 0 two O are bonded, as a peroxide. The first starts lay within about 3.5 Å of the chosen O, and were followed wherever they relaxed to. The charge −1, which has one hole within 4.2 Å of the added O, was searched from their forms. A single hole counts as trapped if two atoms have at least 0.45 of its spin in r²SCAN, by Hirshfeld's moments. r²SCAN tends to spread a hole, and to distort the film too little about it. It may find none where a hybrid would, and the hybrids' single points may bind one too weakly. That, or a missed form, would make the correlation energy U too low. So a hole was also relaxed in HSE06 directly, with the metals pushed back from one O near the defect, and the spin set there. It began from r²SCAN's lowest minimum, or from the form with no hole, and r²SCAN's starts may include its result. In \"HSE06, relaxed\", levels and comparisons between sites take the lower of the two forms, unless that hole went over 4.2 Å away. Where it's over 0.1 eV the lower, those comparisons leave out the other methods' values that involve this charge, as a film's means always do. They leave out those values in every method where HSE06's hole didn't stay at the defect, and r²SCAN's lies over 0.2 eV above one that spread or went elsewhere. A hop moves the defect by over 1.5 Å, or changes which anions are bonded to each other. It keeps its charge all the way, and in r²SCAN has a barrier back of at least 0.15 eV. Ways on which the charge leaves for a band weren't aimed at, and don't count. An oxide ion often moves by pushing on the next, so any O within 3 Å of it may make that move. But where the spare's own place moves no more than 1.5 Å, it's called a rearrangement, and isn't ranked among the ion's hops. A peroxide's paths were searched without spin, so a lower one on which its two holes part would be missed. A hop's barrier is r²SCAN's highest saddle over the start, with no zero-point energy or correction for images. Where it has several, those within 0.1 eV of that one were tested too, and some lower ones, as where its prefactor is large. So was every saddle at which a peroxide's bond is over 1.6 Å long, or shared with a third O, as the hybrids raise those. Its rate adds the waiting time over any of them that lengthens the wait by a quarter or more in some method. An untested one may still be the slowest. A rate is along that one way, and counts no time in any minimum but the start. A hop's end may fall further. A single hop may be undone, so these aren't the activation energies of diffusion. Climbing-image nudged elastic bands (NEBs) ran towards the likeliest neighbouring minima. A saddle was sought at each hump, and any that converged was relaxed down both sides, until saddles, or NEBs with no hump, joined the two ends, or a few rounds had run. The lowest hops found are given, with each sort of end in turn. Rates are from harmonic transition-state theory with quantum modes and no thermal expansion, times Skodje and Truhlar's tunnelling factor for a parabolic barrier. A prefactor is one saddle's rate divided by exp(−barrier/kT), so it includes the zero-point energy, which the barrier leaves out. Every method's rate has r²SCAN's prefactor, in which any other mode within 15 cm⁻¹ of zero counts as 15. The modes are the whole cell's, at the lower cutoff. Structures and charges are r²SCAN's. A way that was still unjoined after a few rounds of NEBs was dropped, unless those put it under every joined hop, in which case more were run. In, Ga and Zn count as bonded to O, F or N within 2.65, 2.35 and 2.5 Å, and to Cl within 0.35 more. Two anions are bonded within 2.1 Å, or 2.3 with Cl. A metal's count of O leaves out an added O₂. Its bond to O is broken or made if it passes that length by 0.15 Å on both sides.", "film's_making": "The film is modelled by 7 cubic, periodic and stoichiometric cells of 180 atoms, with no surface and no hydrogen of their own. A learned potential cooled each from a melt, at 30 K/ps from 1,900 to 700 K, at no pressure. Most compositions were cooled more slowly, but those like this one then tend to crystallise. 5 more of this film's cells were dropped for beginning to crystallise. r²SCAN relaxed the cells to zero pressure, though a cube keeps a shear stress of about 1 GPa, and aged them: it put a vacancy (neutral, and +2) or a proton at each O, or a hydride beside each metal atom, relaxed, undid that and relaxed again, and kept any form that was over 0.04 eV lower with no O–O or metal–metal bond. A wider search can still find lower ones. A sputtered or ALD film isn't made so, and its structure may differ.", "known_errors": "At 14 sites of seven such defects in two compositions, r²SCAN's search was repeated with about twice the starts and paths. Two, of F and Cl in an O's place, found lower starts and hadn't ended. Of the others' 14 lowest barriers, eight stayed within 0.05 eV, and six fell, by 3 to 23%, so a lower hop is often missed. Converged again in cells four times as large, in r²SCAN at the lower cutoff, 13 barriers moved by 0.06 eV (root mean square; 4% of their mean), and one of them by about 20%. Another, which moves 26 atoms, didn't converge there. At the same structures, 94 r²SCAN barriers, none of them O₂'s, differed in VASP by 0.05 eV (root mean square; 4% of their mean), and the oxide ion's by 9%. Against the RPA at the same structures, 131 barriers of F, Cl, N₂ and the oxide ion differed by 8% in r²SCAN, 4% in HSE06, 5% in DD-PBE0 and 14% in HISS (root mean squares, over their mean of 1.3 eV). But 31 of a peroxide were on average 5% under the RPA's in r²SCAN, and 28% over it in HSE06, 33% in DD-PBE0 and 55% in HISS. These defects' prefactors weren't tested, and nor was the harmonic approximation.", "lab_check": "We know of no measured barrier or rate that is surely this defect's, so these values are unchecked.", "cell": {"atoms": "In72 O108", "side_Å": 13.46, "film's_density_g/cm³": 6.77}, "site": "cell 3, site 153, an O that was chosen at random, apart from its cell's others", "charges": [{"charge": "−2", "start": {"it_is": "an oxide ion", "its_anions": [{"atom": "O", "its_metals_(and_how_many_O_each_has)": "In at 2.11 Å (5 O), In at 2.20 Å (6 O), In at 2.43 Å (6 O), In at 2.43 Å (6 O)", "Bader_charge_e": -1.31}]}, "other_charges'_lowest_forms,_with_electrons_at_the_conduction_edge": {"0": {"away_Å": 6.7, "over_this_start,_with_that_move_but_no_barrier_eV": {"r²SCAN": 1.25, "HSE06": 0.97, "DD-PBE0": 1.54, "HISS": 1.38, "HSE06, relaxed": 1.09}}, "−1": {"away_Å": 3.6, "over_this_start,_with_that_move_but_no_barrier_eV": {"r²SCAN": 1.1, "HSE06": 1.09, "DD-PBE0": 1.38, "HISS": 1.31, "HSE06, relaxed": 1.18}}}, "search": "43 relaxations at neighbouring places, 31 NEBs and 32 saddles, some of which may be the same", "hops": [{"hop": "the spare oxide ion moves on", "the_spare's_place_moves,_whichever_O_takes_it,_by_Å": 6.73, "saddles_on_the_way": 4, "film's_change": {"furthest_move": "O by 2.06 Å", "move_over_0.5_Å": "6 O and 4 In", "bonds_broken": "10 In–O", "bonds_made": "6 In–O"}, "saddle": {"its_unstable_mode_moves_most": "O", "moving_O's_metals": "In at 2.06 Å (5 O), In at 2.09 Å (5 O), In at 2.14 Å (6 O)", "imaginary_wavenumber_cm⁻¹": 64}, "end": {"it_is": "an oxide ion", "its_anions": [{"atom": "O", "its_metals_(and_how_many_O_each_has)": "In at 2.09 Å (6 O), In at 2.11 Å (5 O), In at 2.21 Å (6 O)", "Bader_charge_e": -1.25}]}, "end_over_the_start_eV": {"r²SCAN": 0.38, "HSE06": 0.12, "DD-PBE0": 0.14, "HISS": -0.16, "HSE06, relaxed": 0.16}, "barrier_eV": {"r²SCAN": 0.58, "HSE06, relaxed": 0.3}, "barrier's_range_across_methods": {"eV": 0.72, "percent_of_their_mean": 289}, "zero-point_change_eV": 0.11, "other_saddles_that_slow_it": [{"over_r²SCAN's_highest_eV": {"r²SCAN": -0.03, "HSE06": 0.06, "DD-PBE0": 0.06, "HISS": 0.18}, "imaginary_wavenumber_cm⁻¹": 91, "zero-point_change_eV": 0.07, "prefactor_THz": {"100 °C": 0.099, "250 °C": 0.14, "400 °C": 0.16}}, {"over_r²SCAN's_highest_eV": {"r²SCAN": -0.11, "HSE06": 0.09, "DD-PBE0": 0.08, "HISS": 0.34}, "imaginary_wavenumber_cm⁻¹": 103, "zero-point_change_eV": 0.04, "prefactor_THz": {"100 °C": 0.14, "250 °C": 0.17, "400 °C": 0.18}}, {"over_r²SCAN's_highest_eV": {"r²SCAN": -0.48, "HSE06": -0.1, "DD-PBE0": -0.13, "HISS": 0.31}, "imaginary_wavenumber_cm⁻¹": 65, "zero-point_change_eV": -0.01, "prefactor_THz": {"100 °C": 2.1, "250 °C": 2.0, "400 °C": 2.0}}], "rates": {"100 °C": {"prefactor_THz": 0.0091, "log10_of_the_rate_per_second": {"r²SCAN": 2.1, "HSE06": 6.3, "DD-PBE0": 6.1, "HISS": 8.4, "HSE06, relaxed": 5.4}, "range_in_decades": 6.3}, "250 °C": {"prefactor_THz": 0.015, "log10_of_the_rate_per_second": {"r²SCAN": 4.6, "HSE06": 7.5, "DD-PBE0": 7.4, "HISS": 9.2, "HSE06, relaxed": 6.9}, "range_in_decades": 4.7}, "400 °C": {"prefactor_THz": 0.018, "log10_of_the_rate_per_second": {"r²SCAN": 5.9, "HSE06": 8.2, "DD-PBE0": 8.1, "HISS": 9.7, "HSE06, relaxed": 7.7}, "range_in_decades": 3.8}}, "notes": ["Its rates count the other saddles given too, while the barrier and the prefactor beside them are those of r²SCAN's highest alone. A height over it is from single points at both saddles, as the search left them, with spin tested only at a narrow gap. Relaxed HSE06 takes HSE06's."]}, {"hop": "the spare oxide ion moves on", "the_spare's_place_moves,_whichever_O_takes_it,_by_Å": 3.12, "saddles_on_the_way": 3, "film's_change": {"furthest_move": "O by 1.56 Å", "move_over_0.5_Å": "6 O and 3 In", "bonds_broken": "11 In–O", "bonds_made": "6 In–O"}, "saddle": {"its_unstable_mode_moves_most": "In", "moving_O's_metals": "In at 2.04 Å (5 O), In at 2.05 Å (6 O), In at 2.25 Å (6 O)", "atoms_within_3.5_Å_of_the_moving_O_xyz": "O 0.00 0.00 0.00; In -1.69 -0.88 -0.73; In 0.80 1.81 -0.55; In 0.09 -0.98 2.02; O -1.10 -2.27 0.87; O 2.56 0.25 -1.02; O 2.03 -0.15 2.26; O -1.07 2.66 -1.04; O -1.18 0.80 2.78; In 1.56 -0.62 -2.67; O 1.92 -2.64 -0.25; O 0.99 2.79 1.51; O -3.34 0.08 0.07; In 3.34 -0.82 0.59", "imaginary_wavenumber_cm⁻¹": 33}, "end": {"it_is": "an oxide ion", "its_anions": [{"atom": "O", "its_metals_(and_how_many_O_each_has)": "In at 2.01 Å (5 O), In at 2.08 Å (6 O), In at 2.12 Å (5 O)", "Bader_charge_e": -1.28}]}, "end_over_the_start_eV": {"r²SCAN": 0.33, "HSE06": 0.03, "DD-PBE0": 0.04, "HISS": -0.23, "HSE06, relaxed": 0.03}, "barrier_eV": {"r²SCAN": 0.6, "HSE06": 0.38, "DD-PBE0": 0.39, "HISS": 0.23, "HSE06, relaxed": 0.38}, "barrier's_range_across_methods": {"eV": 0.37, "percent_of_their_mean": 94}, "zero-point_change_eV": 0.06, "other_saddles_that_slow_it": [{"over_r²SCAN's_highest_eV": {"r²SCAN": -0.1, "HSE06": -0.05, "DD-PBE0": -0.05, "HISS": -0.03}, "imaginary_wavenumber_cm⁻¹": 30, "zero-point_change_eV": 0.05, "prefactor_THz": {"100 °C": 0.53, "250 °C": 0.7, "400 °C": 0.78}}], "rates": {"100 °C": {"prefactor_THz": 0.46, "log10_of_the_rate_per_second": {"r²SCAN": 3.6, "HSE06": 6.4, "DD-PBE0": 6.3, "HISS": 8.5, "HSE06, relaxed": 6.4}, "range_in_decades": 4.9}, "250 °C": {"prefactor_THz": 0.63, "log10_of_the_rate_per_second": {"r²SCAN": 6.0, "HSE06": 8.0, "DD-PBE0": 7.9, "HISS": 9.5, "HSE06, relaxed": 8.0}, "range_in_decades": 3.5}, "400 °C": {"prefactor_THz": 0.72, "log10_of_the_rate_per_second": {"r²SCAN": 7.3, "HSE06": 8.8, "DD-PBE0": 8.8, "HISS": 10.0, "HSE06, relaxed": 8.9}, "range_in_decades": 2.7}}, "notes": ["Its rates count the other saddle given too, while the barrier and the prefactor beside them are those of r²SCAN's highest alone. A height over it is from single points at both saddles, as the search left them, with spin tested only at a narrow gap. Relaxed HSE06 takes HSE06's."]}], "barriers_of_the_other_hops_that_were_found,_in_r²SCAN_at_the_lower_cutoff_eV": [0.8, 0.85, 1.55, 1.55, 1.61, 1.79], "notes": ["While its hops were searched, it settled 0.41 eV under the first search's lowest form, in r²SCAN, and they start from there."]}, {"charge": "0", "start": {"it_is": "a peroxide ion", "bonds": ["O–O at 1.484 Å"], "its_anions": [{"atom": "O", "its_metals_(and_how_many_O_each_has)": "In at 2.15 Å (5 O), In at 2.40 Å (6 O)", "Bader_charge_e": -0.67}, {"atom": "O", "its_metals_(and_how_many_O_each_has)": "In at 2.20 Å (6 O), In at 2.23 Å (6 O), In at 2.26 Å (6 O)", "Bader_charge_e": -0.76}]}, "other_charges'_lowest_forms,_with_electrons_at_the_conduction_edge": {"−1": {"away_Å": 7.6, "over_this_start,_with_that_move_but_no_barrier_eV": {"r²SCAN": -0.14, "HSE06": 0.12, "DD-PBE0": -0.16, "HISS": -0.07, "HSE06, relaxed": 0.09}}, "−2": {"away_Å": 6.7, "over_this_start,_with_that_move_but_no_barrier_eV": {"r²SCAN": -1.25, "HSE06": -0.97, "DD-PBE0": -1.54, "HISS": -1.38, "HSE06, relaxed": -1.09}}}, "search": "36 relaxations at neighbouring places, 9 NEBs and 14 saddles, some of which may be the same", "hops": [{"hop": "the O–O bond passes to another pair of O", "saddles_on_the_way": 1, "film's_change": {"furthest_move": "O by 1.02 Å", "move_over_0.5_Å": "1 O", "bonds_made": "1 In–O"}, "saddle": {"its_unstable_mode_moves_most": "O", "bonds": ["O–O at 1.905 Å", "O–O at 1.967 Å"], "its_anions": [{"atom": "O", "its_metals_(and_how_many_O_each_has)": "In at 2.09 Å (5 O), In at 2.15 Å (6 O), In at 2.17 Å (6 O)", "Bader_charge_e": -0.97}, {"atom": "O", "its_metals_(and_how_many_O_each_has)": "In at 2.16 Å (6 O), In at 2.27 Å (6 O), In at 2.54 Å (6 O)", "Bader_charge_e": -0.7}, {"atom": "O", "its_metals_(and_how_many_O_each_has)": "In at 2.15 Å (6 O), In at 2.24 Å (6 O), In at 2.24 Å (6 O), In at 2.44 Å (6 O)", "Bader_charge_e": -1.06}], "moving_O's_metals": "In at 2.16 Å (6 O), In at 2.27 Å (6 O), In at 2.54 Å (6 O)", "atoms_within_3.5_Å_of_the_moving_O_xyz": "O 0.00 0.00 0.00; O -0.89 -0.82 1.47; O 0.94 0.63 -1.61; In -1.48 0.32 -1.54; In -0.17 -2.27 0.05; In 0.55 0.50 2.43; O 2.34 0.38 1.47; O -1.73 -1.77 -1.34; O -1.00 1.91 1.91; In 2.59 1.40 -0.31; O -1.36 2.45 -1.56; In -2.62 0.30 1.85; O -3.31 0.27 -0.20; O 1.17 3.10 -0.43; In -0.79 3.27 0.30; O 1.49 -2.83 -1.08", "imaginary_wavenumber_cm⁻¹": 263}, "end": {"it_is": "a peroxide ion", "bonds": ["O–O at 1.552 Å"], "its_anions": [{"atom": "O", "its_metals_(and_how_many_O_each_has)": "In at 2.23 Å (6 O), In at 2.24 Å (6 O), In at 2.34 Å (6 O)", "Bader_charge_e": -0.72}, {"atom": "O", "its_metals_(and_how_many_O_each_has)": "In at 2.12 Å (5 O), In at 2.24 Å (6 O), In at 2.32 Å (6 O)", "Bader_charge_e": -0.73}]}, "end_over_the_start_eV": {"r²SCAN": 0.24, "HSE06": 0.41, "DD-PBE0": 0.4, "HISS": 0.56, "HSE06, relaxed": 0.4}, "barrier_eV": {"r²SCAN": 0.55, "HSE06, relaxed": 1.01}, "barrier's_range_across_methods": {"eV": 0.85, "percent_of_their_mean": 85}, "zero-point_change_eV": -0.06, "rates": {"100 °C": {"prefactor_THz": 31.0, "log10_of_the_rate_per_second": {"r²SCAN": 6.0, "HSE06": -0.2, "DD-PBE0": -0.2, "HISS": -5.4, "HSE06, relaxed": -0.1}, "range_in_decades": 11.5}, "250 °C": {"prefactor_THz": 24.0, "log10_of_the_rate_per_second": {"r²SCAN": 8.0, "HSE06": 3.6, "DD-PBE0": 3.6, "HISS": -0.1, "HSE06, relaxed": 3.7}, "range_in_decades": 8.2}, "400 °C": {"prefactor_THz": 21.0, "log10_of_the_rate_per_second": {"r²SCAN": 9.2, "HSE06": 5.7, "DD-PBE0": 5.7, "HISS": 2.8, "HSE06, relaxed": 5.8}, "range_in_decades": 6.4}}}], "barriers_of_the_other_hops_that_were_found,_in_r²SCAN_at_the_lower_cutoff_eV": [1.24, 1.27, 1.69, 1.98], "notes": ["In r²SCAN, HSE06, DD-PBE0, HISS and relaxed HSE06, another charge's lowest form lies under the top of every hop that was found, so it may sooner change its charge in a film that has free electrons. Doing so in place may take more."]}], "note_on_the_runs": "A run of rough relaxations has up to four, with the time of all and the steps of the longest.", "run_times": ["rough r²SCAN relaxations of a search, in our DFT code, 21 runs (181 atoms): 373 to 1,289 s each on 4 vCPUs (AMD EPYC, Intel Xeon).", "rough r²SCAN bands, with their saddles and descents, in our DFT code, 40 runs (181 atoms): 216 to 6,725 s each on 4 vCPUs (AMD EPYC, AMD EPYC 9755, Intel Xeon).", "r²SCAN saddle search and single point, in our DFT code, 3 runs (181 atoms): 302 to 1,023 s each on 8 vCPUs (AMD EPYC, Intel Xeon).", "single points in HSE06, DD-PBE0, HISS, with the search for lower states, in our DFT code, 2 runs (181 atoms): 38 s each on one H100.", "HSE06 saddle search and single point, in our DFT code, 2 runs (181 atoms): 1,281 to 2,369 s each on 16 vCPUs (AMD EPYC, Intel Xeon).", "r²SCAN relaxation and single point, in our DFT code, 3 runs (181 atoms): 281 to 406 s each on 8 vCPUs (AMD EPYC).", "single points in HSE06, DD-PBE0, HISS, with the search for lower states, in our DFT code, 4 runs (181 atoms): 838 to 1,373 s each on 16 vCPUs (AMD EPYC).", "HSE06 relaxation and single point, in our DFT code, 3 runs (181 atoms): 531 to 591 s each on 16 vCPUs (AMD EPYC).", "the whole cell's rough r²SCAN force constants, by finite differences, in our DFT code, 9 runs (181 atoms): 188 to 244 s each on one H100.", "HSE06 saddle search and single point, in our DFT code (181 atoms): 38 s on one H100.", "single points in r²SCAN, HSE06, DD-PBE0, HISS, with the search for lower states, in our DFT code, 6 runs (181 atoms): 40 to 43 s each on one H100."]}